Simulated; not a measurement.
{"subject": "Segregation of F to the Σ9 (114)[1-10] symmetric tilt boundary of Cu (fcc)", "series": ["Guests at the Σ9 (114)[1-10] symmetric tilt boundary of Cu (fcc), in which the guest changes", "F at the grain boundaries of Cu (fcc), in which the boundary changes", "F at the Σ9 (114)[1-10] symmetric tilt boundary of fcc metals, in which the host changes"], "method": "Plane-wave PAW r²SCAN, at a cutoff of 570 eV, with no spin–orbit coupling, zero-point energy or entropy. The periodic cell has 216 sites and one guest for every 1.08 nm² of the boundary, 10.1 Å from its images. Its size is fixed, and its second boundary, whose atoms are held, is 11.5 Å away. The learned potential PET-MAD proposed forms at the boundary from 66 starts. r²SCAN relaxed 7 of those forms, mostly the likeliest to be lowest. The perfect crystal, in a cell of 108 sites, was searched likewise. The starts had the guest both on sites and in holes, and an atom that it replaces goes to the perfect crystal. A guest beside a vacancy wasn't tried, and a large one may lie lower there. Relaxations ran to 0.015 eV/Å, looser than the program's default, on 4 k-points with a Gaussian smearing of 0.25 eV. Each energy is a single point on 24 k-points, at a smearing of 0.15 eV, with a search for lower electronic states, extrapolated to no smearing. In those the program solves a few k-points and interpolates to the rest, which isn't its default, and the search's trials take a coarser mesh. The other cells' meshes are about as dense. The other methods are such single points on r²SCAN's lowest structures, scaled to their own volume of Cu: PBEsol (510 eV, lengths × 0.9964) and RPBE (510 eV, lengths × 1.0269). Neighbours are an element's atoms up to 1.25 times as far as its nearest. A segregation energy is a form's energy less that of the guest's lowest form in the perfect crystal, so a negative one means that the boundary binds it. Whether the guest would dissolve or precipitate isn't tested.", "known_errors": "In our tests on 14 cases in metals, twice the area moved the lowest segregation energy by 0.04 eV on average (6% of the mean size, and at most 0.20 eV), and the change in the work of separation by 0.05 eV on average (5% of the mean size, and at most 0.39 eV). Harder searches on other potentials found a form over 0.05 eV lower, in the bulk or at the boundary, in none of 40 random cases, and on the faces in 1 of 40.", "lab_check": "This sort missed its lab check, of segregation energies in metals. Differences between guests' enthalpies in one metal were off by 0.43 eV, or 139% of their measured size. The median of three of our higher-energy boundaries stood for a polycrystal. Ours is the lowest site's energy at 0 K, while a measurement is made hot, and averages over many sites.", "clean_boundary": {"method": "r²SCAN", "crystal": "fcc", "sigma": 9, "disorientation_deg": 38.94, "energy_J_m2": 0.664, "excess_volume_A": 0.12, "work_of_separation_J_m2": 3.12, "roomiest_hole_radius_A": 1.9, "roomiest_hole_radius_in_the_bulk_A": 1.79, "repeat_in_coincidence_cells": 1, "found_by": "A search of 12,279 trials on interatomic potentials, ranked by the learned PET-MAD, varied the grains' slide, the boundary's number of atoms and its repeat, at the crystal's composition. r²SCAN relaxed the lowest candidates, and this is the lowest of those that ended soundly, or the simplest that ties with it."}, "in_the_perfect_crystal": [{"form": "in place of Cu", "r²SCAN": {"site_without_the_guest": {"neighbours": "12 Cu at a mean 2.53 Å", "Voronoi_volume_A3": 11.4}, "guest_off_that_site_A": 0.41, "guest_to_neighbours_A": {"Cu": [2.27, 2.3, 2.31, 2.34, 2.56, 2.56, 2.62, 2.62, 2.81, 2.83, 2.84]}, "guest_Voronoi_volume_A3": 11.7, "largest_move_of_the_host_A": 0.05, "guest_Bader_charge_e": -0.75}}, {"form": "interstitial", "r²SCAN": {"nearest_site_of_the_clean_cell_A": 1.54, "guest_to_neighbours_A": {"Cu": [1.92, 1.92, 1.93, 1.93]}, "guest_Voronoi_volume_A3": 9.8, "largest_move_of_the_host_A": 0.38, "guest_Bader_charge_e": -0.76, "above_the_lowest_eV": 0.9}}], "at_the_boundary": [{"form": "in place of Cu, 0.6 Å from the plane", "such_places_per_nm2": 7.37, "r²SCAN": {"site_without_the_guest": {"neighbours": "11 Cu at a mean 2.51 Å", "Voronoi_volume_A3": 11.6}, "guest_to_neighbours_A": {"Cu": [2.26, 2.27, 2.32, 2.33, 2.53, 2.59, 2.61, 2.61, 2.74, 2.77, 2.78]}, "guest_Voronoi_volume_A3": 11.6, "largest_move_of_the_host_A": 0.17, "guest_Bader_charge_e": -0.76, "segregation_energy_eV": -0.48}}, {"form": "in place of Cu, 2.1 Å from the plane", "such_places_per_nm2": 7.37, "r²SCAN": {"site_without_the_guest": {"neighbours": "11 Cu at a mean 2.50 Å", "Voronoi_volume_A3": 11.5}, "guest_off_that_site_A": 0.38, "guest_to_neighbours_A": {"Cu": [2.12, 2.17, 2.53, 2.54, 2.54, 2.55, 2.58, 2.59]}, "guest_Voronoi_volume_A3": 11.7, "largest_move_of_the_host_A": 0.07, "guest_Bader_charge_e": -0.75, "segregation_energy_eV": -0.38}}, {"form": "in place of Cu, 1.3 Å from the plane", "such_places_per_nm2": 7.37, "r²SCAN": {"site_without_the_guest": {"neighbours": "12 Cu at a mean 2.55 Å", "Voronoi_volume_A3": 11.6}, "guest_off_that_site_A": 0.69, "guest_to_neighbours_A": {"Cu": [2.18, 2.18, 2.21, 2.22, 2.63, 2.63, 2.69]}, "guest_Voronoi_volume_A3": 11.9, "largest_move_of_the_host_A": 0.21, "guest_Bader_charge_e": -0.76, "segregation_energy_eV": -0.37}}, {"form": "in place of Cu, 3.0 Å from the plane", "such_places_per_nm2": 7.37, "r²SCAN": {"site_without_the_guest": {"neighbours": "11 Cu at a mean 2.49 Å", "Voronoi_volume_A3": 11.4}, "guest_off_that_site_A": 0.4, "guest_to_neighbours_A": {"Cu": [2.12, 2.16, 2.48, 2.5, 2.51, 2.53, 2.57, 2.63]}, "guest_Voronoi_volume_A3": 11.6, "largest_move_of_the_host_A": 0.05, "guest_Bader_charge_e": -0.75, "segregation_energy_eV": -0.29}}, {"form": "in place of Cu, 1.7 Å from the plane (the tightest site)", "such_places_per_nm2": 7.37, "r²SCAN": {"site_without_the_guest": {"neighbours": "12 Cu at a mean 2.52 Å", "Voronoi_volume_A3": 11.3}, "guest_off_that_site_A": 0.74, "guest_to_neighbours_A": {"Cu": [2.15, 2.18, 2.2, 2.34, 2.36, 2.65]}, "guest_Voronoi_volume_A3": 11.6, "largest_move_of_the_host_A": 0.24, "guest_Bader_charge_e": -0.76, "segregation_energy_eV": -0.27}}, {"form": "in place of Cu, 2.4 Å from the plane (the roomiest site)", "such_places_per_nm2": 7.37, "r²SCAN": {"site_without_the_guest": {"neighbours": "13 Cu at a mean 2.64 Å", "Voronoi_volume_A3": 12.6}, "guest_off_that_site_A": 0.72, "guest_to_neighbours_A": {"Cu": [2.12, 2.18, 2.2]}, "guest_Voronoi_volume_A3": 13.0, "largest_move_of_the_host_A": 0.13, "guest_Bader_charge_e": -0.76, "segregation_energy_eV": -0.21}}], "lowest_form": {"segregation_energy_eV": {"r²SCAN": -0.48, "PBEsol": -0.46, "RPBE": -0.4}, "agreement": "The methods agree on the sign. In r²SCAN, PBEsol and RPBE the boundary binds the guest. They span 0.08 eV, or 17% of the largest."}, "cohesion": {"method": "The cell is parted at the weakest cut that was found for the clean boundary (others may be as weak) by 13 Å of vacuum, with a dipole correction, and relaxed. The change in the work of separation is the guest's energy on the faces less that in its lowest form at the boundary (Rice and Wang's measure), so a positive one strengthens it and a negative one embrittles it. This is ideal brittle parting, with no plasticity, and it matters only as far as the guest gathers there. r²SCAN relaxed 5 of the potential's forms on the faces.", "lab_check": "This sort passed its lab check, of the sign of a guest's effect on cohesion in metals. Most of those measurements are loose, and the size of the change is unchecked.", "with_the_guest_in_its_lowest_form_on_or_just_under_either_face": {"form": "added, 1.5 Å beyond the outermost plane of a face", "r²SCAN": {"guest_to_neighbours_A": {"Cu": [1.93, 1.93]}, "largest_move_of_the_host_A": 0.13, "guest_Bader_charge_e": -0.72, "change_in_work_function_eV": 0.38, "segregation_energy_eV": -2.67}, "change_in_work_of_separation_eV_per_guest": {"r²SCAN": -2.19, "PBEsol": -2.3, "RPBE": -2.11}, "at_this_coverage": {"r²SCAN": {"J_m2": -0.32, "percent_of_the_clean_work": -10.4}}, "agreement": "The methods agree on the sign. In r²SCAN, PBEsol and RPBE it lowers the work of separation of the boundary. They span 0.19 eV, or 8% of the largest."}, "with_the_guest_left_where_that_cut_finds_it": {"form": "1.4 Å beyond the outermost plane of a face, with one Cu site left empty 2.8 Å away", "r²SCAN": {"site_without_the_guest": {"neighbours": "8 Cu at a mean 2.53 Å"}, "guest_off_that_site_A": 2.82, "guest_to_neighbours_A": {"Cu": [1.91, 1.92]}, "largest_move_of_the_host_A": 0.18, "guest_Bader_charge_e": -0.72, "change_in_work_function_eV": 0.33, "segregation_energy_eV": -2.32}, "change_in_work_of_separation_eV_per_guest": {"r²SCAN": -1.84, "PBEsol": -1.9, "RPBE": -1.85}, "at_this_coverage": {"r²SCAN": {"J_m2": -0.27, "percent_of_the_clean_work": -8.7}}, "agreement": "The methods agree on the sign. In r²SCAN, PBEsol and RPBE it lowers the work of this parting, which isn't the easiest. They span 0.06 eV, or 3% of the largest."}}, "structure": {"about": "The lowest form at the boundary, relaxed in r²SCAN, in Å, from the guest outwards. The boundary is normal to z.", "cell": [[10.113, 0.0, 0.0], [5.057, 10.727, 0.0], [0.0, 0.0, 22.992]], "atoms": "F 0.00 0.00 0.00; Cu -1.25 -1.37 1.30; Cu 1.27 -1.36 1.30; Cu -1.27 1.90 0.37; Cu 1.29 1.91 0.37; Cu 0.01 1.77 -1.81; Cu -2.57 -0.11 -0.32; Cu 2.59 -0.11 -0.32; Cu 0.01 0.77 2.50; Cu 0.01 -0.51 -2.69; Cu -1.27 -2.10 -1.30; Cu 1.29 -2.09 -1.30; Cu 0.01 -3.45 0.26; Cu -2.52 0.71 2.34; Cu 2.53 0.71 2.34; Cu -2.52 1.79 -1.83; Cu 2.53 1.79 -1.83; Cu -2.52 -0.50 -2.72; Cu 2.53 -0.50 -2.72; Cu 0.01 3.30 1.90; Cu 0.01 -1.61 3.46; Cu 0.01 3.93 -0.68; Cu -3.78 -1.39 1.34; Cu -3.78 1.91 0.36; Cu -2.52 -3.42 0.29; Cu 3.80 -1.38 1.34; Cu 2.54 -3.42 0.29; Cu 3.80 1.91 0.36; Cu -1.25 1.27 -3.89; Cu 1.27 1.27 -3.89; Cu 0.01 -2.93 -3.27; Cu -1.25 -3.53 2.45; Cu 1.27 -3.53 2.45; Cu -3.79 -2.07 -1.28; Cu 3.80 -2.07 -1.28; Cu -2.51 3.31 1.90; Cu -2.51 -1.63 3.46; Cu 2.53 3.31 1.90; Cu 2.53 -1.63 3.46; Cu -2.52 3.95 -0.69; Cu 2.54 3.95 -0.69; Cu -1.27 2.47 3.92; Cu 1.28 2.47 3.92; Cu -1.25 3.69 -2.83; Cu -1.27 0.17 4.65; Cu 1.27 3.70 -2.83; Cu 1.28 0.17 4.65; Cu -1.26 -1.19 -4.73; Cu 1.27 -1.19 -4.73; Cu -5.05 -0.11 -0.29; Cu -2.52 -2.93 -3.28; Cu 2.55 -2.93 -3.28; Cu -1.25 -4.69 -1.70; Cu 1.28 -4.68 -1.70; Cu -1.25 5.28 0.91; Cu 1.27 5.28 0.91; Cu -3.78 1.28 -3.90; Cu 3.80 1.28 -3.90; Cu 5.07 0.71 2.34; Cu 5.06 1.80 -1.83; Cu -3.78 -3.55 2.46; Cu -5.05 -0.49 -2.72; Cu 0.01 3.13 -4.93; Cu 0.00 0.60 -5.93; Cu -3.79 2.46 3.90; Cu 3.81 2.46 3.90; Cu -3.79 0.17 4.63; Cu 3.80 0.17 4.63; Cu 3.80 3.71 -2.84; Cu -1.25 4.89 3.34; Cu 1.27 4.89 3.34; Cu 0.01 -4.06 4.53; Cu -5.05 -3.43 0.28; Cu -1.26 -2.21 5.56; Cu 1.27 -2.21 5.56; Cu -3.79 -1.19 -4.74; Cu 3.80 -1.19 -4.74; Cu -3.78 -4.68 -1.69; Cu -5.05 -1.64 3.48; Cu 5.07 3.32 1.90; Cu -2.52 3.13 -4.93; Cu 2.53 3.13 -4.93; Cu 0.00 1.89 6.08; Cu 5.07 3.95 -0.69; Cu -2.52 0.60 -5.93; Cu 2.53 0.60 -5.93; Cu 3.80 5.27 0.92; Cu 0.01 -5.22 -3.99; Cu -1.26 -3.50 -5.43; Cu -2.52 -4.06 4.53; Cu 1.27 -3.50 -5.43; Cu 2.53 -4.06 4.53; Cu -5.05 -2.93 -3.27; Cu 0.00 -0.43 6.78; Cu 0.01 4.20 5.36; Cu -2.53 1.88 6.07; Cu 2.54 1.88 6.07; Cu 3.80 4.90 3.33; Cu -2.52 -5.23 -3.99; Cu 2.54 -5.22 -3.98; Cu -3.78 -2.21 5.56; Cu 3.79 -2.21 5.56; Cu 0.00 -1.78 -6.87; Cu -2.53 -0.43 6.78; Cu 2.53 -0.43 6.78; Cu -2.52 4.20 5.36; Cu 2.54 4.20 5.36; Cu -1.26 2.45 -6.96; Cu 1.27 2.45 -6.96; Cu -3.79 -3.50 -5.44; Cu -2.52 -1.78 -6.87; Cu 2.53 -1.78 -6.87; Cu -6.31 -3.55 2.46; Cu 5.06 3.14 -4.93; Cu 5.06 0.60 -5.93; Cu 6.33 3.71 -2.84; Cu -5.05 -4.06 4.54; Cu -1.26 4.92 -6.14; Cu 1.27 4.92 -6.14; Cu -6.31 -4.68 -1.69; Cu -1.26 0.02 -8.02; Cu 1.27 0.02 -8.02; Cu 0.00 -2.90 7.59; Cu 5.06 1.89 6.07; Cu -1.26 -4.75 6.56; Cu 1.27 -4.75 6.56; Cu -5.05 -5.23 -3.99; Cu -3.79 2.45 -6.95; Cu 3.79 2.45 -6.95; Cu 6.34 5.27 0.92; Cu -1.26 3.60 7.51; Cu 1.27 3.60 7.51; Cu -1.26 1.30 8.24; Cu 1.27 1.30 8.24; Cu -5.05 -0.43 6.77; Cu 5.06 4.20 5.36; Cu -2.53 -2.90 7.59; Cu 2.53 -2.90 7.59; Cu 0.00 -4.07 -7.60; Cu 6.33 4.90 3.33; Cu -5.05 -1.78 -6.88; Cu 3.80 4.92 -6.13; Cu -3.79 0.03 -8.02; Cu 3.79 0.03 -8.02; Cu -3.79 -4.75 6.56; Cu -1.26 -1.13 8.79; Cu 1.27 -1.13 8.79; Cu 2.53 -4.07 -7.60; Cu -2.53 -4.07 -7.60; Cu -6.31 -3.50 -5.44; Cu 3.80 3.60 7.51; Cu -3.79 1.30 8.24; Cu 3.79 1.30 8.24; Cu 0.00 4.23 -8.15; Cu 0.00 1.94 -9.03; Cu -2.53 4.23 -8.15; Cu 2.53 4.23 -8.15; Cu 1.26 -2.32 -9.16; Cu -1.26 -2.32 -9.17; Cu -5.06 -2.90 7.58; Cu -2.53 1.94 -9.03; Cu 2.53 1.94 -9.03; Cu -3.79 -1.13 8.79; Cu 3.79 -1.13 8.79; Cu -5.06 -4.07 -7.60; Cu 6.33 4.92 -6.13; Cu 0.00 -5.33 8.65; Cu 0.00 -0.22 -10.16; Cu 3.79 -2.32 -9.17; Cu -3.79 -2.32 -9.17; Cu 0.00 0.43 10.23; Cu 0.00 3.05 9.80; Cu -6.32 -4.75 6.56; Cu -1.26 -3.42 9.67; Cu 1.27 -3.42 9.67; Cu 6.32 3.60 7.51; Cu -2.52 -5.33 8.65; Cu 2.53 -5.33 8.65; Cu -2.53 -0.22 -10.16; Cu 2.53 -0.22 -10.16; Cu 5.06 4.23 -8.15; Cu 5.06 1.94 -9.03; Cu -2.53 0.43 10.23; Cu 2.53 0.43 10.23; Cu -2.53 3.05 9.80; Cu 2.53 3.05 9.80; Cu -1.26 -4.93 -9.59; Cu 1.27 -4.93 -9.59; Cu -3.79 -3.42 9.66; Cu 0.00 3.84 -10.58; Cu -5.05 -5.33 8.65; Cu -5.06 -0.22 -10.16; Cu -1.26 -1.53 11.21; Cu 1.27 -1.53 11.21; Cu 5.06 0.43 10.23; Cu -1.26 1.82 -11.22; Cu 1.27 1.82 -11.22; Cu -3.79 -4.93 -9.59; Cu 5.06 3.05 9.80; Cu -2.53 3.84 -10.58; Cu 2.53 3.84 -10.58; Cu 0.00 -3.54 -11.14; Cu -3.79 -1.53 11.21; Cu 3.79 -1.53 11.21; Cu -2.53 -3.54 -11.14; Cu 2.53 -3.54 -11.14; Cu -3.79 1.82 -11.22; Cu 3.79 1.82 -11.22; Cu -1.26 5.14 10.80; Cu 1.27 5.14 10.80; Cu -6.32 -3.42 9.66; Cu 5.06 3.84 -10.58; Cu -6.32 -4.93 -9.59; Cu 3.79 5.14 10.80; Cu -5.06 -3.54 -11.14; Cu 6.32 5.14 10.80"}, "run_times": ["relaxations with the learned potential PET-MAD, which propose the guest's sites, 4 runs (108 to 216 atoms): 140 to 596 s each on 16 vCPUs (AMD EPYC, Intel Xeon).", "r²SCAN relaxation, 5 runs (108 to 109 atoms): 110 to 409 s each on 8 vCPUs (AMD EPYC).", "r²SCAN single point, with a search for lower electronic states, in the DFT code, 13 runs (108 to 217 atoms): 37 to 115 s each on one H100.", "r²SCAN single point, with a search for lower electronic states, in the DFT code (109 atoms): 39 s on one H200.", "PBEsol stresses of the perfect crystal, for its lattice, in the DFT code (1 atoms): 4 s on 16 vCPUs (AMD EPYC).", "PBEsol single point, with a search for lower electronic states, in the DFT code, 7 runs (108 to 217 atoms): 25 to 68 s each on one H100.", "RPBE stresses of the perfect crystal, for its lattice, in the DFT code (1 atoms): 5 s on 16 vCPUs (AMD EPYC).", "RPBE single point, with a search for lower electronic states, in the DFT code, 7 runs (108 to 217 atoms): 25 to 69 s each on one H100.", "r²SCAN relaxation (216 atoms): 1,293 s on 16 vCPUs (Intel Xeon Platinum 8259CL).", "r²SCAN relaxation, 15 runs (216 to 217 atoms): 14 to 31 s each on one H100."]}